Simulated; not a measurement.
{"property": "nucleation of a metal on a surface: a small cluster, flat against heaped", "metal": "Ti", "atoms": 3, "substrate": "bare α-Al₂O₃(0001)", "series": ["Ti clusters on bare α-Al₂O₃(0001), by the number of atoms", "Clusters of 3 atoms on bare α-Al₂O₃(0001), by the metal", "Clusters of 3 Ti atoms, by the substrate"], "slab": "The slab was cut from the bulk crystal, with 4 Al–O₃–Al layers, of which the lowest is held. Its back is bare and relaxed. Its cell has 140 atoms.", "method": "Plane-wave PAW DFT, with a dipole correction, a 2×2 k-mesh and 0.03 eV of Gaussian smearing, from which the energies are extrapolated to none. r²SCAN+rVV10 (cutoff 570 eV) chose the structures. PBEsol (510 eV) and rev-vdW-DF2 (510 eV) relaxed those again wherever they give a value, with no wider search. All are on r²SCAN+rVV10's lattice. In the DFT code each final energy had a search for lower electronic states with collinear spins, which doesn't try every magnetic order. There is no spin–orbit, zero-point or thermal term, and no vibrations were calculated. The free atom is in each method's lowest state, which needn't be the real atom's.", "search": "The learned potentials PET-MAD-S v1.6.0 and PET-OMat-S v1.0.0 (with D3) and a third one relaxed 410 random, grown and altered starts, and any that split or came within 4.3 Å of its periodic image was dropped. r²SCAN+rVV10 at 450 eV on a 1×1 k-mesh shifted off Γ began to relax 17 of their low structures, and went on with 8, of which 2 had the full settings. A potential also chose some of the relaxations' steps, but every structure here ends on DFT's own forces (at most 0.06 eV/Å, or 0.08 in the other relaxed methods).", "definitions": "A cluster is heaped if an atom sits on top of others, or stands over 1.2 Å above one and clearly further from the slab, so an upright one counts. Any other is called flat, and can be tilted, puckered or even three-dimensional. Either may be a saddle. One under which a bond of the slab has parted counts apart, as reacted. Reactions, alloying and defects weren't searched for. But for their difference, the energies are of the lower of flat and heaped, and a positive binding is a gain.", "known_errors": "This method missed our own marks against measurements. In r²SCAN+rVV10, dimers' binding on metals had a median error of 47% (0.09 eV; always guessing the measured median gives 34%), too strong in 6 of 14, with the right sign in 10 of 11 changes over 0.1 eV. Lone atoms' binding, nearly all on metals, had a median error of 26% (0.53 eV; always guessing the measured median gives 15%), too strong in 21 of 26, with the right sign in 48 of 62 changes over 0.1 eV. Whether the flat cluster of six is the lower gave the observed wetting in 50 of 59 pairs, and wrongly said 'wets' in 9 and 'does not wet' in 0, while guessing that metals alone are wetted gets 50. No nitride, silica or passivated face was among these. A search of twice the effort from another seed, on 25 random pairs of this sort, ended over 0.1 eV lower for 8 of 129 structures and as much higher for 1 (by at most 1.2 eV, or 11% of that one's binding against free atoms). It found 6 forms that the first hadn't, and missed 3. With a denser mesh (and a metal one layer thicker) or a wider sheet, the binding per atom of 12 clusters of four against free atoms moved by at most 0.09 eV (2%). Heaped less flat moved by at most 0.11 eV (10% of its mean size), but for one case whose new search missed the lowest heap, by 2.0 eV.", "energies_eV": {"binding per atom, against lone adatoms": {"r²SCAN+rVV10": 0.53, "PBEsol": 0.84, "rev-vdW-DF2": 0.71}, "binding of the last atom, against a lone adatom": {"r²SCAN+rVV10": 0.92, "PBEsol": 1.21, "rev-vdW-DF2": 1.21}, "energy per atom over the bulk metal": {"r²SCAN+rVV10": 0.97, "PBEsol": 1.37, "rev-vdW-DF2": 1.19}, "binding per atom, against free atoms": {"r²SCAN+rVV10": 3.9, "PBEsol": 4.46, "rev-vdW-DF2": 4.2}}, "agreement_on_the_sign": {"binding per atom, against lone adatoms": "all 3 methods agree"}, "forms_not_found": {"heaped": "Of the heaped structures that r²SCAN+rVV10 followed, 8 became flat."}, "structures_in_r²SCAN+rVV10": {"surface_cell_ang": [[12.58, 0.0], [-6.29, 10.89]], "flat": {"shape": "planar", "raised_atoms": 0, "distances_between_neighbours_ang": [2.61, 2.72], "each_atom's_nearest_in_the_slab_ang": ["O 2.20, O 2.22, O 2.31", "O 2.08, O 2.15, O 2.16", "O 2.10, O 2.12, O 2.13"], "heights_over_the_clean_slab's_highest_atom_but_H_ang": [1.48, 1.37, 1.38], "largest_move_of_a_slab_atom_but_H_ang": 0.64, "bader_charge_e": 2.99, "atoms'_Hirshfeld_moments_muB": [1.6, 1.8, 1.8], "moment_of_the_cell_muB": 6.0, "highest_filled_and_lowest_empty_level_on_the_mesh_from_the_vacuum_eV": [-3.92, -3.37], "binding_within_the_cluster_lifted_off_and_frozen_eV": 2.55, "binding_of_that_frozen_cluster_to_the_slab_eV": 9.16, "distance_to_its_periodic_image_ang": 8.3, "atoms_from_its_middle_ang": ["Ti -0.30 -0.79 0.07", "Ti -2.07 1.12 -0.04", "Ti 2.38 -0.33 -0.03"], "nearest_slab_atoms_ang": ["O -3.15 0.29 -1.61", "O 2.18 1.11 -1.55", "O 1.25 -1.21 -1.59", "O 3.80 -0.80 -1.53", "O -0.63 0.66 -1.57", "O -2.28 2.66 -1.54", "O -1.33 -1.86 -1.55", "Al -0.25 -0.84 -2.61", "Al -2.91 -1.35 -0.84", "Al 0.66 1.76 -0.79", "Al 1.56 -2.88 -0.83", "Al -2.03 1.22 -2.87", "Al 2.45 -0.30 -2.89", "Al 5.15 0.22 -0.97"]}}, "lone_adatom": {"binding_against_the_free_atom_eV": {"r²SCAN+rVV10": 3.37, "PBEsol": 3.62, "rev-vdW-DF2": 3.48}, "in_r²SCAN+rVV10": {"each_atom's_nearest_in_the_slab_ang": ["O 2.09, O 2.10, O 2.13"], "heights_over_the_clean_slab's_highest_atom_but_H_ang": [1.34], "largest_move_of_a_slab_atom_but_H_ang": 0.63, "bader_charge_e": 1.13, "atoms'_Hirshfeld_moments_muB": [1.8], "moment_of_the_cell_muB": 2.0, "highest_filled_and_lowest_empty_level_on_the_mesh_from_the_vacuum_eV": [-3.88, -2.63]}}, "free_atom's_unpaired_electrons": {"r²SCAN+rVV10": 4.0, "PBEsol": 4.0, "rev-vdW-DF2": 3.5, "HSE06+D3(BJ)": 2.0}, "bulk_metal_cohesive_energy_eV": {"r²SCAN+rVV10": 4.88, "PBEsol": 5.82, "rev-vdW-DF2": 5.38}, "clean_slab_in_r²SCAN+rVV10": {"band_edges_from_the_vacuum_on_a_3x3_mesh_through_Gamma_eV": [-6.64, -1.28]}, "other_runs": "Those of the lone adatom, the clean slab and the other references are in this pair's record of two atoms, and each smaller cluster's in its own.", "run_times": ["relaxations with a learned potential, and not DFT, 4 runs (143 atoms): 1 to 14 s each on one shared H100.", "search for a cluster's structures on the learned potential PET-MAD-S v1.6.0 (143 atoms): 1,182 s on 8 vCPUs (AMD EPYC).", "search for a cluster's structures on the learned potential PET-OMat-S v1.0.0 (143 atoms): 1,025 s on 8 vCPUs (AMD EPYC).", "r²SCAN+rVV10 points of a first look at a cluster, in the DFT code, 8 runs (143 atoms): 145 to 349 s each on 8 vCPUs (AMD EPYC, Intel Xeon).", "r²SCAN+rVV10 points of a first look at a cluster (first steps chosen on PET-MAD-S v1.6.0, corrected to them), in the DFT code, 5 runs (143 atoms): 179 to 478 s each on 8 vCPUs (AMD EPYC).", "r²SCAN+rVV10 points of a first look at a cluster (first steps chosen on PET-OMat-S v1.0.0, corrected to them), in the DFT code, 4 runs (143 atoms): 228 to 310 s each on 8 vCPUs (AMD EPYC).", "r²SCAN+rVV10 points that relax a cluster (first steps chosen on PET-OMat-S v1.0.0, corrected to them), in the DFT code, 3 runs (143 atoms): 358 to 1,551 s each on 8 vCPUs (AMD EPYC).", "r²SCAN+rVV10 points that relax a cluster, in the DFT code, 4 runs (143 atoms): 323 to 4,859 s each on 8 vCPUs (AMD EPYC, Intel Xeon).", "r²SCAN+rVV10 points that relax a cluster (first steps chosen on PET-MAD-S v1.6.0, corrected to them), in the DFT code (143 atoms): 266 s on 8 vCPUs (AMD EPYC).", "r²SCAN+rVV10 points that relax a cluster, with the search for lower states (first steps chosen on PET-OMat-S v1.0.0, corrected to them), in the DFT code (143 atoms): 1,156 s on 16 vCPUs (AMD EPYC).", "r²SCAN+rVV10 points that relax a cluster, with the search for lower states, in the DFT code (143 atoms): 3,633 s on 16 vCPUs (Intel Xeon).", "PBEsol points that relax a cluster, with the search for lower states (first steps chosen on PET-OMat-S v1.0.0, corrected to them), in the DFT code (143 atoms): 890 s on 16 vCPUs (Intel Xeon).", "rev-vdW-DF2 points that relax a cluster, with the search for lower states (first steps chosen on PET-OMat-S v1.0.0, corrected to them), in the DFT code (143 atoms): 659 s on 16 vCPUs (AMD EPYC).", "r²SCAN+rVV10 single points of a cluster lifted off its slab, with the search for lower states, in the DFT code (3 atoms): 773 s on 8 vCPUs (AMD EPYC)."]}